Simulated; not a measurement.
{"property": "energy of a planar fault", "host": "Ni3Si", "host_structure": "L1₂", "fault": "coherent twin boundary on (1 1 1)", "series": ["The coherent twin boundary on (1 1 1) in L1₂ crystals", "Planar faults in L1₂ Ni3Si"], "definition": "The energy is the excess over the perfect crystal, for each unit of the fault's area. The crystal is mirrored across the boundary.", "method": "r²SCAN, with plane waves and PAW, in a periodic cell of 72 atoms with no vacuum, and two boundaries in its 36 Å. The learned potential PET-MAD relaxed 4 shaken starts, and 4 in cells doubled in the plane. r²SCAN relaxed the ideal structure, the potential's lowest and a shake of the best, with the atoms and the cell's third vector free. No atom was added or removed. The plane waves faded out smoothly about a cutoff of 480 eV, with Gaussian smearing of 0.2 eV, and energies are taken to zero width. It was relaxed on 9×9×1 k-points, and its energy is on 17×17×3. The DFT code's search for lower electronic states ran on each final structure, on the coarser mesh, and included magnetic ones. PBEsol, RPBE and LDA repeated it as single points on r²SCAN's structures, at 360, 360 and 360 eV. The structures were scaled by 0.999 for PBEsol, 1.020 for RPBE and 0.990 for LDA, which brings the pure host to that functional's own volume. There is no spin–orbit coupling, and no vibration or temperature. Neighbours are listed out to 2.99 Å, or to 1.22 times the nearest one's distance if that is more.", "known_errors": "Boundaries of this sort haven't been checked against measurements. Cells half as long again moved 14 faults' energies by 1.2 mJ/m² (0.5%) on average, and at most by 9 (2.5%). A search with about three times the starts changed none of 19 boundaries drawn at random. A metal's expansion is an estimate, corrected by the finer mesh's stress and a guessed stiffness, and can differ by 0.05 Å from its relaxed structure's.", "fault_energy_mJ_per_m2": {"r2SCAN": 236, "PBEsol": 238, "RPBE": 220, "LDA": 247}, "agreement": "The methods agree on the sign. They span 27, or 11% of their mean size.", "at_the_fault_r2SCAN": {"energy_for_each_cell_of_the_plane_meV": 306.7, "area_of_that_cell_ang2": 20.79, "on_the_coarser_mesh_mJ_per_m2": 237, "expansion_along_the_normal_ang": 0.0, "nearest_inequivalent_atoms": [{"element": "Si", "height_ang": -4.0, "neighbours_ang": "12 Ni at 2.449", "bader_charge_e": 0.48}, {"element": "Ni", "height_ang": -4.0, "neighbours_ang": "2 Ni at 2.443, 6 Ni at 2.450, 3 Si at 2.451, 1 Si at 2.472", "bader_charge_e": -0.15}, {"element": "Ni", "height_ang": -2.01, "neighbours_ang": "4 Ni at 2.443, 3 Si at 2.449, 1 Si at 2.451, 2 Ni at 2.452, 2 Ni at 2.457", "bader_charge_e": -0.16}, {"element": "Si", "height_ang": -1.97, "neighbours_ang": "3 Ni at 2.432, 6 Ni at 2.450, 3 Ni at 2.472", "bader_charge_e": 0.47}, {"element": "Ni", "height_ang": 0.0, "neighbours_ang": "2 Ni at 2.429, 2 Si at 2.432, 2 Si at 2.450, 4 Ni at 2.452, 2 Ni at 2.470", "bader_charge_e": -0.16}, {"element": "Si", "height_ang": 0.0, "neighbours_ang": "12 Ni at 2.451", "bader_charge_e": 0.48}]}, "starts_on_the_coarser_mesh_r2SCAN": [{"start": "the ideal structure", "atoms": 72, "energy_mJ_per_m2": 237, "sideways_move_from_the_ideal_ang": 0.0, "ended": "as the one given"}, {"start": "the potential's lowest", "atoms": 72, "energy_mJ_per_m2": 237, "sideways_move_from_the_ideal_ang": 0.0}, {"start": "a shake of the best", "atoms": 72, "energy_mJ_per_m2": 237, "sideways_move_from_the_ideal_ang": 0.0}], "perfect_crystal_r2SCAN": {"space_group": "Pm-3m (221)", "unstrained_cell_to_which_the_indices_refer": {"a_ang": 3.464, "b_ang": 3.464, "c_ang": 3.464, "alpha": 90.0, "beta": 90.0, "gamma": 90.0}, "bulk_modulus_at_fixed_shape_and_sites_GPa": 240, "atoms": [{"element": "Ni", "neighbours_ang": "8 Ni at 2.450, 4 Si at 2.450", "bader_charge_e": -0.16}, {"element": "Si", "neighbours_ang": "12 Ni at 2.450", "bader_charge_e": 0.48}]}, "structure_r2SCAN": {"space_group": "P6_3/mmc (194)", "cell_ang": [[4.899, 0.0, 0.0], [2.45, 4.243, 0.0], [0.0, 0.0, 36.0]], "atoms_ang": ["Si 4.899 2.829 1.016", "Ni 1.225 0.707 1.014", "Ni 2.450 2.829 1.014", "Ni 3.675 0.707 1.014", "Si 2.450 1.414 3.013", "Ni 6.124 3.536 3.015", "Ni 4.899 1.414 3.015", "Ni 3.674 3.536 3.015", "Si 0.000 0.000 5.016", "Ni 3.675 2.122 5.016", "Ni 2.450 -0.001 5.016", "Ni 1.224 2.122 5.016", "Si 4.899 2.829 7.044", "Ni 1.228 0.709 7.009", "Ni 2.450 2.825 7.009", "Ni 3.671 0.709 7.009", "Ni 3.664 3.542 9.014", "Ni 4.899 1.402 9.014", "Ni 6.134 3.542 9.014", "Si 2.450 1.414 9.014", "Ni 3.671 0.709 11.019", "Ni 2.450 2.825 11.019", "Ni 1.228 0.709 11.019", "Si 4.899 2.829 10.984", "Ni 1.224 2.122 13.012", "Ni 2.450 -0.001 13.012", "Ni 3.675 2.122 13.012", "Si 0.000 0.000 13.012", "Ni 3.674 3.536 15.013", "Ni 4.899 1.414 15.013", "Ni 6.124 3.536 15.013", "Si 2.450 1.414 15.015", "Ni 3.675 0.707 17.014", "Ni 2.450 2.829 17.014", "Ni 1.225 0.707 17.014", "Si 4.899 2.829 17.012", "Ni 1.225 2.122 19.014", "Ni 2.450 0.000 19.014", "Ni 3.675 2.122 19.014", "Si 0.000 0.000 19.016", "Ni 3.675 3.536 21.015", "Ni 4.899 1.414 21.015", "Ni 6.124 3.536 21.015", "Si 2.450 1.414 21.013", "Ni 3.675 0.707 23.016", "Ni 2.450 2.829 23.016", "Ni 1.224 0.707 23.016", "Si 4.899 2.829 23.016", "Ni 1.228 2.119 25.009", "Ni 2.450 0.004 25.009", "Ni 3.671 2.119 25.009", "Si 0.000 0.000 25.044", "Ni 3.685 3.530 27.014", "Ni 4.899 1.426 27.014", "Ni 6.114 3.530 27.014", "Si 2.450 1.414 27.014", "Si 0.000 0.000 28.984", "Ni 3.671 2.119 29.019", "Ni 2.450 0.004 29.019", "Ni 1.228 2.119 29.019", "Si 4.899 2.829 31.012", "Ni 1.224 0.707 31.012", "Ni 2.450 2.829 31.012", "Ni 3.675 0.707 31.012", "Si 2.450 1.414 33.015", "Ni 6.124 3.536 33.013", "Ni 4.899 1.414 33.013", "Ni 3.675 3.536 33.013", "Si 0.000 0.000 35.012", "Ni 3.675 2.122 35.014", "Ni 2.450 0.000 35.014", "Ni 1.225 2.122 35.014"]}, "run_times": ["r²SCAN relaxation of the perfect crystal, in the DFT code (4 atoms): 31 s on 8 vCPUs (AMD EPYC).", "a search of a boundary's structures on the learned potential PET-MAD (72 atoms): 48 s on 16 vCPUs (Intel Xeon).", "r²SCAN relaxation of a fault, with single points of it and of the perfect crystal, in the DFT code (72 atoms): 1,519 s on 16 vCPUs (AMD EPYC).", "PBEsol search for the perfect crystal's volume, in the DFT code (4 atoms): 7 s on 8 vCPUs (AMD EPYC).", "PBEsol single points on r²SCAN's structures, in the DFT code, 2 runs (72 atoms): 119 to 144 s each on 16 vCPUs (AMD EPYC).", "RPBE search for the perfect crystal's volume, in the DFT code (4 atoms): 10 s on 8 vCPUs (AMD EPYC).", "RPBE single points on r²SCAN's structures, in the DFT code, 2 runs (72 atoms): 113 to 118 s each on 16 vCPUs (AMD EPYC).", "LDA search for the perfect crystal's volume, in the DFT code (4 atoms): 8 s on 8 vCPUs (AMD EPYC).", "LDA single points on r²SCAN's structures, in the DFT code, 2 runs (72 atoms): 117 to 121 s each on 16 vCPUs (AMD EPYC)."]}